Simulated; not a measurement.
{"material": "Fm-3m CaF₂(111) on P6₃/mmc WSe₂(0001)", "family": "junctions of semiconductors and insulators", "design": {"substrate": "WSe2", "film": "CaF2", "fit": 1}, "method": "One abrupt interface between two stoichiometric slabs in vacuum, at 0 K, with the film strained to the substrate. Each crystal was relaxed beforehand in r²SCAN+rVV10 in VASP. The learned potential PET-MAD ranked its faces and endings, and with D3 chose the arrangement, and but for a ferromagnet set the film's thinning and inner displacements and each slab's far face, which DFT holds as they are. r²SCAN+rVV10 in our DFT code (PAW, 480 eV, dipole correction) relaxed up to 6 Å on each side of the interface, and the same atoms of each slab alone, for up to three pairs of endings. The values are those of the pair with the highest work of separation less what its two cuts cost in the potential. Band edges are those of the unstrained bulk crystals in HSE06, plus any spin–orbit shift from r²SCAN in VASP, lined up by the atoms' potentials in each slab's middle, and followed to the interface along any field there.", "check_against_measurements": {"summary": "The valence offsets were compared with published measurements on 103 pairs, whatever face was measured, and the conduction offsets on 40, many of them derived from measured gaps. They were 0.91 and 0.93 eV off (root mean square). Half of the valence offsets were within 0.38 eV, but 19 missed by over 1 eV, and the worst by 3.9 eV. Sorted afterwards, those with a face that is said to be made neutral by a partly filled plane, or with a warning of a field, did no better than predicting no change, and those with a gap of over 6 eV were about 1.2 eV off. The work and the dipole are unchecked. About a fifth of the library was added after this comparison: most of its magnets, ordered alloys and semimetals, every crystal of over 24 atoms, and those with Pr, Nd or a noble gas.", "properties": {"valence offset": {"bar": "missed, with a mean error in a change of 0.92 eV, against a bar of 0.35 and 1.76 for predicting no change", "least_change_taken_as_resolved": "0.95 eV"}, "conduction offset": {"bar": "missed, with a mean error in a change of 0.70 eV, against a bar of 0.35 and 1.42 for predicting no change", "least_change_taken_as_resolved": "0.95 eV"}}}, "known_limit": "Our DFT code often warns that a k-mesh, which is shifted off Γ, lacks the crystal's symmetry. For 107 bulk crystals with that warning, the HSE06 gaps were within 0.1 eV of VASP's. Its effect on the slabs is untested.", "warnings": ["Nothing tests whether the two crystals would react, or whether this interface could be grown. Other faces, endings or oxygen contents can give very different values."], "substrate": {"formula": "WSe2", "space_group": "P6_3/mmc", "lattice_lengths_A": [3.299, 3.299, 13.083], "face": "(0001)", "cells_in_the_ending": 1, "outer_planes_before_relaxing": "Se, W at 1.7 Å", "hse06_gap_eV": 1.42, "spin_orbit_coupling_included": true, "bare_ionisation_energy_eV": 5.12, "bare_electron_affinity_eV": 3.7}, "film": {"formula": "CaF2", "space_group": "Fm-3m", "lattice_lengths_A": [5.427, 5.427, 5.427], "face": "(111)", "cells_in_the_ending": 1, "outer_planes_before_relaxing": "F, Ca at 0.8 Å, F at 1.6 Å", "hse06_gap_eV": 9.49, "spin_orbit_coupling_included": false, "bare_ionisation_energy_eV": 9.76, "bare_electron_affinity_eV": 0.26}, "fit": "3 cells of CaF₂(111) on 4 of WSe₂(0001), with [11-2] along [11-20], in 37.7 Å² and 102 atoms; the film is strained by −0.7% and −0.7% in the plane and +0.8% along its normal", "values": {"valence_offset_eV": -4.45, "conduction_offset_eV": 3.62, "work_of_separation_J_per_m2": 0.25, "shortest_distance_across_A": 3.07, "interface_dipole_eV": 0.18, "alignment": "straddling (type I), with the lower conduction edge in WSe₂ and the higher valence edge in WSe₂"}, "standard_errors": {}, "definitions": {"valence_offset_eV": "The film's valence edge less the substrate's.", "conduction_offset_eV": "The film's conduction edge less the substrate's.", "work_of_separation_J_per_m2": "The energy to part the interface into two relaxed slabs, with the film still strained.", "shortest_distance_across_A": "The shortest distance between an atom of the substrate and one of the film.", "interface_dipole_eV": "How far joining raises the film's levels against the substrate's, from where a common vacuum level puts them."}, "search": ["the learned potential PET-MAD, with D3's dispersion, relaxed 32 placings, and has a work of separation of 0.30 J/m² for this one", "WSe₂ ends, before relaxing and in one cell of its face, in Se, W at 1.7 Å", "CaF₂ ends, before relaxing and in one cell of its face, in F, Ca at 0.8 Å, F at 1.6 Å"], "other_endings": [], "bonding": "shortest distance across 3.07 Å (F–Se, the film's atom first); contacts within 1.17 times their covalent radii and 0.7 Å of both atoms' shortest: none", "structure": {"cell_A": [[6.599, 0.0, 0.0], [-3.299, 5.715, 0.0], [0.0, 0.0, 57.6]], "symbols": "Se W Se Se W Se Se W Se Se W Se Se W Se Se W Se Se W Se Se W Se Se W Se Se W Se Se W Se Se W Se Se W Se Se W Se Se W Se Se W Se F Ca F F Ca F F Ca F F Ca F F Ca F F Ca F F Ca F F Ca F F Ca F F Ca F F Ca F F Ca F F Ca F F Ca F F Ca F F Ca F F Ca F F Ca F", "substrate_atoms": 48, "positions_from_the_learned_potential_A": [[1.66, 0.95, 7.02], [0.0, 1.9, 8.68], [1.65, 0.95, 10.35], [-0.0, 1.9, 13.66], [1.65, 0.95, 15.33], [-0.0, 1.9, 16.99], [1.65, 0.95, 20.2], [-0.0, 1.9, 21.87], [1.65, 0.95, 23.54], [-0.05, 1.91, 26.86], [1.6, 0.96, 28.52], [-0.05, 1.91, 30.17], [0.01, 3.8, 7.02], [-1.65, 4.76, 8.68], [0.0, 3.8, 10.35], [-1.65, 4.76, 13.66], [-0.0, 3.81, 15.33], [-1.65, 4.76, 16.99], [-0.0, 3.81, 20.2], [-1.65, 4.76, 21.87], [-0.0, 3.81, 23.54], [-1.69, 4.77, 26.86], [-0.05, 3.82, 28.52], [-1.7, 4.77, 30.18], [4.96, 0.95, 7.02], [3.3, 1.9, 8.68], [4.95, 0.95, 10.35], [3.3, 1.9, 13.66], [4.95, 0.95, 15.33], [3.3, 1.9, 16.99], [4.95, 0.95, 20.2], [3.3, 1.9, 21.87], [4.95, 0.95, 23.54], [3.25, 1.91, 26.86], [4.9, 0.96, 28.52], [3.25, 1.91, 30.19], [3.31, 3.8, 7.02], [1.65, 4.76, 8.68], [3.3, 3.8, 10.35], [1.65, 4.76, 13.66], [3.3, 3.81, 15.33], [1.65, 4.76, 16.99], [3.3, 3.81, 20.2], [1.65, 4.76, 21.87], [3.3, 3.81, 23.54], [1.6, 4.77, 26.86], [3.25, 3.82, 28.52], [1.61, 4.77, 30.19], [-0.75, 3.7, 50.58], [3.65, 3.7, 49.76], [4.75, 1.79, 48.95], [3.65, 3.7, 47.41], [4.74, 1.79, 46.62], [-0.75, 3.7, 45.81], [4.75, 1.79, 44.24], [-0.75, 3.7, 43.45], [3.65, 3.7, 42.65], [-0.75, 3.7, 41.09], [3.65, 3.7, 40.29], [4.75, 1.8, 39.5], [3.65, 3.7, 37.91], [4.75, 1.8, 37.14], [-0.75, 3.7, 36.32], [4.75, 1.8, 34.76], [-0.75, 3.71, 34.0], [3.65, 3.7, 33.13], [2.55, 5.6, 50.58], [0.35, 5.6, 49.76], [1.45, 3.7, 48.95], [0.35, 5.6, 47.41], [1.45, 3.7, 46.62], [2.55, 5.6, 45.81], [1.45, 3.7, 44.24], [2.55, 5.61, 43.45], [0.35, 5.61, 42.65], [2.55, 5.6, 41.09], [0.35, 5.61, 40.29], [1.45, 3.7, 39.5], [0.35, 5.61, 37.91], [1.45, 3.7, 37.14], [2.55, 5.61, 36.31], [1.45, 3.71, 34.76], [2.55, 5.6, 34.0], [0.34, 5.62, 33.12], [2.55, 1.79, 50.58], [0.35, 1.79, 49.76], [-1.85, 5.6, 48.95], [0.35, 1.79, 47.41], [-1.85, 5.6, 46.62], [2.55, 1.79, 45.81], [-1.85, 5.6, 44.24], [2.55, 1.8, 43.45], [0.35, 1.8, 42.65], [2.55, 1.79, 41.09], [0.35, 1.8, 40.29], [-1.85, 5.61, 39.5], [0.35, 1.79, 37.91], [-1.85, 5.61, 37.14], [2.55, 1.8, 36.32], [-1.84, 5.6, 34.77], [2.56, 1.8, 34.0], [0.37, 1.8, 33.18]], "relaxed_positions_A": [[1.66, 0.95, 7.02], [0.0, 1.9, 8.68], [1.65, 0.95, 10.35], [0.0, 1.9, 13.66], [1.65, 0.95, 15.33], [0.0, 1.9, 16.99], [1.65, 0.95, 20.2], [0.0, 1.9, 21.87], [1.65, 0.95, 23.54], [-0.03, 1.91, 26.83], [1.62, 0.96, 28.49], [-0.04, 1.92, 30.15], [0.01, 3.8, 7.02], [-1.65, 4.76, 8.68], [0.0, 3.8, 10.35], [-1.65, 4.76, 13.66], [0.0, 3.81, 15.33], [-1.65, 4.76, 16.99], [0.0, 3.81, 20.2], [-1.65, 4.76, 21.87], [0.0, 3.81, 23.54], [-1.68, 4.77, 26.83], [-0.03, 3.82, 28.49], [-1.68, 4.77, 30.16], [4.96, 0.95, 7.02], [3.3, 1.9, 8.68], [4.95, 0.95, 10.35], [3.3, 1.9, 13.66], [4.95, 0.95, 15.33], [3.3, 1.9, 16.99], [4.95, 0.95, 20.2], [3.3, 1.9, 21.87], [4.95, 0.95, 23.54], [3.27, 1.91, 26.83], [4.91, 0.96, 28.49], [3.26, 1.91, 30.16], [3.31, 3.8, 7.02], [1.65, 4.76, 8.68], [3.3, 3.8, 10.35], [1.65, 4.76, 13.66], [3.3, 3.81, 15.33], [1.65, 4.76, 16.99], [3.3, 3.81, 20.2], [1.65, 4.76, 21.87], [3.3, 3.81, 23.54], [1.62, 4.77, 26.83], [3.27, 3.82, 28.5], [1.62, 4.77, 30.16], [-0.74, 3.7, 50.52], [3.65, 3.7, 49.7], [4.76, 1.79, 48.9], [3.65, 3.7, 47.36], [4.75, 1.79, 46.56], [-0.75, 3.7, 45.76], [4.75, 1.8, 44.19], [-0.75, 3.7, 43.39], [3.65, 3.7, 42.6], [-0.75, 3.7, 41.03], [3.65, 3.7, 40.24], [4.75, 1.8, 39.44], [3.65, 3.7, 37.88], [4.75, 1.8, 37.08], [-0.75, 3.7, 36.29], [4.75, 1.8, 34.75], [-0.75, 3.71, 33.95], [3.65, 3.7, 33.14], [2.56, 5.6, 50.52], [0.36, 5.6, 49.7], [1.46, 3.7, 48.9], [0.35, 5.6, 47.36], [1.45, 3.7, 46.56], [2.55, 5.6, 45.76], [1.45, 3.7, 44.19], [2.55, 5.61, 43.39], [0.35, 5.61, 42.6], [2.55, 5.6, 41.03], [0.35, 5.61, 40.24], [1.45, 3.7, 39.44], [0.35, 5.61, 37.88], [1.45, 3.7, 37.08], [2.55, 5.61, 36.29], [1.45, 3.71, 34.75], [2.55, 5.6, 33.95], [0.35, 5.61, 33.14], [2.56, 1.79, 50.52], [0.36, 1.79, 49.7], [-1.84, 5.6, 48.9], [0.35, 1.79, 47.36], [-1.85, 5.6, 46.56], [2.55, 1.79, 45.76], [-1.85, 5.6, 44.19], [2.55, 1.8, 43.39], [0.35, 1.8, 42.6], [2.55, 1.8, 41.03], [0.35, 1.8, 40.24], [-1.85, 5.61, 39.44], [0.35, 1.8, 37.88], [-1.85, 5.61, 37.08], [2.55, 1.8, 36.29], [-1.84, 5.6, 34.75], [2.56, 1.8, 33.94], [0.36, 1.79, 33.19]], "largest_force_eV_per_A": 0.073}, "run_times": ["structure search with the learned potential PET-MAD and D3 (102 atoms): 90 s on 16 vCPUs (AMD EPYC).", "r²SCAN+rVV10 potentials and edges of a bulk crystal in our DFT code, 2 runs (3 to 6 atoms): 6 to 9 s each on 16 vCPUs (AMD EPYC, Intel Xeon).", "HSE06 band edges of a bulk crystal in our DFT code, 2 runs (3 to 6 atoms): 5 to 15 s each on 16 vCPUs (AMD EPYC, Intel Xeon).", "r²SCAN+rVV10 relaxation of a slab in our DFT code, 3 runs (48 to 102 atoms): 48 to 972 s each on 16 vCPUs (AMD EPYC, Intel Xeon).", "r²SCAN+rVV10 single point of a slab in our DFT code, 3 runs (48 to 102 atoms): 23 to 136 s each on 16 vCPUs (AMD EPYC, Intel Xeon)."]}